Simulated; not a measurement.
{"formula": "Y2Rh4In3", "space_group": "Cmce", "property": "orbital make-up of the electronic states", "method": {"name": "r²SCAN, with Löwdin's projections of the states", "program": "our DFT code", "known_error": "In our tests on 61 crystals, our DFT code and VASP agreed within 0.05 eV on a centre and 1 point on a share nine times in ten, but another choice of orbitals often changes a share by 10 to 60% of itself, and typically moves a centre by 0.1 eV, or by 0.3 for an early metal's d and 0.7 for a metal's p."}, "notes": ["Our DFT code projects the states on free atoms' orbitals, made orthogonal by Löwdin's method, and our own script averages over energy, so counts and shares are approximate.", "A shell's centre is the mean energy of the middle 80% of its filled states, over all its element's atoms, and its marks are the means around their 10% and 90% points. Its count includes its share of the bonds, so a formally empty shell has one too.", "Energies are from the Fermi level, and states are counted down to −12 eV, or −17 for Y 4d, In 5s and In 5p. A shell may have gaps between its marks, so its centre is a mean and needn't be a level. Weight in a distant band can pull a mark far out, and the centre too.", "Densities of states are of both spins, and are converged to about 5%, except beside narrow peaks and in dips. Those at the Fermi level are averaged over about 0.1 eV, so beside a steep edge they take in its tail.", "The rest of the states lies in shells that aren't named, such as most elements' outer s, or in no orbital, as between the atoms. Most metals' empty p shells aren't projected on, so their neighbours' counts and shares take in part of that weight.", "The d shell of Y is wide enough to take in part of the neighbours' states, so its weight in the filled states and at the Fermi level can be too high.", "These states are calculated without spin–orbit coupling, which would split In 5p."], "values": {"filled_shells": {"Y 4d": {"electrons_per_atom": 1.9, "centre_eV": -2.51, "lower_mark_eV": -5.4, "upper_mark_eV": -0.6}, "Rh 4d": {"electrons_per_atom": 8.5, "centre_eV": -2.24, "lower_mark_eV": -3.7, "upper_mark_eV": -0.9}, "In 5s": {"electrons_per_atom": 1.1, "centre_eV": -6.32, "lower_mark_eV": -8.1, "upper_mark_eV": -2.8}, "In 5p": {"electrons_per_atom": 2.1, "centre_eV": -3.02, "lower_mark_eV": -5.9, "upper_mark_eV": -0.7}}, "states_at_the_fermi_level_per_eV_per_atom": 0.45, "mean_states_per_eV_per_atom_in_ranges_from_the_fermi_level": {"−1.5 to 0 eV": 0.86, "−0.3 to 0 eV": 0.47, "0 to 0.3 eV": 0.43, "0 to 1.5 eV": 0.49}, "shares_at_the_fermi_level_percent": {"Rh 4d": 44, "In 5p": 26, "Y 4d": 17, "In 5s": 5, "the rest": 8}, "states_at_the_fermi_level_per_eV_per_atom_of_its_element": {"Y 4d": 0.35, "Rh 4d": 0.45, "In 5s": 0.062, "In 5p": 0.36}}, "structure": {"cell": {"a": 5.881, "b": 16.887, "c": 7.066}, "sites": [["Y", "8f", 0, 0.1005, 0.4154], ["Rh", "8e", 0.25, 0.4238, 0.25], ["Rh", "8f", 0, 0.1621, 0.0328], ["In", "4a", 0, 0, 0], ["In", "8e", 0.25, 0.2641, 0.25]], "relaxed_in": "r²SCAN", "starting_structure": "a guess, made by putting other elements into a known structure and scaling its cell"}, "ground_state": {"method": "r²SCAN", "program": "our DFT code", "energy_above_hull_meV_per_atom": 60, "magnetic_order": "none"}, "notes_on_the_results": {"notes": ["Within 1.5 eV of the Fermi level the density of states, per eV and atom and averaged over about 0.1 eV, is highest (1.88) at the lower end of that range. Within 1.5 eV of the Fermi level it is lowest (0.33) at +0.30 eV."]}, "run_times": {"this_property": ["Our DFT code, r²SCAN single point with density of states (18 atoms, 245 k-points, 1,440-point k-mesh for the density of states): 2.8 min on 16 vCPUs (Intel Xeon)."]}}